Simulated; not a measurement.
{"material": "P4₁2₁2 SiO₂(101) on R-3 CaPtF₆(01-12)", "family": "junctions of semiconductors and insulators", "design": {"substrate": "CaPtF6", "film": "SiO2 P4_12_12", "fit": 1}, "method": "One abrupt interface between two stoichiometric slabs in vacuum, at 0 K, with the film strained to the substrate. Indices are on the axes of each space group's standard setting. Each crystal was relaxed beforehand in r²SCAN+rVV10 in VASP. The learned potential PET-MAD ranked its faces and endings, and with D3 chose the arrangement, and but for magnetic metals and some other magnets set the film's thinning and inner displacements and each slab's far face, which DFT holds as they are. r²SCAN+rVV10 in our DFT code (PAW, 480 eV, dipole correction) relaxed up to 6 Å on each side of the interface, and the same atoms of each slab alone, for up to three pairs of endings. The values are those of the pair with the highest work of separation less the cost of its two cuts, which is the potential's less what the bare slabs gain in DFT. That pair's bare film is then compared, by its shape, with a table, made once beforehand, of the substrates that this library's calculations relaxed for the same cut of its face. Here the most like of them lies clearly above the lowest in a cell that tiles this one, of those with no more paired anions. So the film is also started from that lowest slab, strained to fit, and relaxed and run in the same way as the search's. It ends 0.21 J/m² lower, so the work of separation, the film's bare levels and the dipole are that film's. The field that carries the film's band edges to the interface in the joined cell is still fitted with the search's own film. Band edges are those of the unstrained bulk crystals in HSE06, plus any spin–orbit shift, lined up by the atoms' potentials in each slab's middle, and followed to the interface along any field there. The spin–orbit shifts of CaPtF₆ are from r²SCAN in VASP.", "check_against_measurements": {"summary": "The valence offsets were compared with published measurements on 103 pairs, whatever face was measured, and the conduction offsets on 40, many of them derived from measured gaps. They were 0.91 and 0.93 eV off (root mean square). Half of the valence offsets were within 0.38 eV, but 19 missed by over 1 eV, and the worst by 3.9 eV. Sorted afterwards, those with a face that is said to be made neutral by a partly filled plane, or with a warning of a field, did no better than predicting no change, and those with a gap of over 6 eV were about 1.2 eV off. The work and the dipole are unchecked. About a fifth of the library was added after this comparison: most of its magnets, ordered alloys and semimetals, every crystal of over 24 atoms, and those with Pr, Nd or a noble gas.", "properties": {"valence offset": {"bar": "missed, with a mean error in a change of 0.92 eV, against a bar of 0.35 and 1.76 for predicting no change", "least_change_taken_as_resolved": "0.95 eV"}, "conduction offset": {"bar": "missed, with a mean error in a change of 0.70 eV, against a bar of 0.35 and 1.42 for predicting no change", "least_change_taken_as_resolved": "0.95 eV"}}}, "known_limit": "Our DFT code often warns that a k-mesh, which is shifted off Γ, lacks the crystal's symmetry. For 107 bulk crystals with that warning, the HSE06 gaps were within 0.1 eV of VASP's. Its effect on the slabs is untested.", "warnings": ["Nothing tests how far the two crystals would react in time, or whether this interface could be grown. Other faces, endings or oxygen contents can give very different values."], "caution": "Some of these results are doubtful; see the notes after them.", "substrate": {"formula": "CaPtF6", "space_group": "R-3", "lattice_lengths_A": [5.068, 5.068, 14.946], "face": "(01-12)", "cells_in_the_ending": 1, "outer_planes_before_relaxing": "F, F₂ at 1.1 Å, CaPt at 1.7 Å, F₂ at 2.4 Å", "on_the_relaxed_bare_face": "each element's outermost atom lies at a depth of 0.0 Å for F, 1.7 Å for Pt and 1.8 Å for Ca", "hse06_gap_eV": 4.65, "r2scan_rvv10_gap_without_spin_orbit_coupling_eV": 3.16, "spin_orbit_coupling_included": true, "bare_ionisation_energy_eV": 9.06, "bare_electron_affinity_eV": 4.42}, "film": {"formula": "SiO2", "space_group": "P4_12_12", "lattice_lengths_A": [4.954, 4.954, 6.855], "face": "(101)", "cells_in_the_ending": 1, "outer_planes_before_relaxing": "O, SiO at 1.5 Å, SiO₂ at 2.0 Å, SiO₂ at 2.5 Å", "on_the_relaxed_bare_face": "each element's outermost atom lies at a depth of 0.0 Å for O and 0.7 Å for Si", "note": "The lattice lengths are the unstrained crystal's, and the bare levels the strained film's.", "hse06_gap_eV": 7.56, "r2scan_rvv10_gap_without_spin_orbit_coupling_eV": 6.27, "spin_orbit_coupling_included": false, "bare_ionisation_energy_eV": 8.76, "bare_electron_affinity_eV": 1.21}, "fit": "2 cells of SiO₂(101) on 3 of CaPtF₆(01-12), with [010] along [2-1-10], in 87.8 Å² and 240 atoms; the film is strained by +2.5% and +2.3% in the plane and +0.3% along its normal", "values": {"valence_offset_eV": -0.08, "conduction_offset_eV": 2.83, "work_of_separation_J_per_m2": 1.62, "shortest_distance_across_A": 1.61, "interface_dipole_eV": -0.38, "alignment": "between types I and II, as the two valence edges are nearly level"}, "standard_errors": {"valence_offset_eV": 0.17, "conduction_offset_eV": 0.17, "interface_dipole_eV": 0.17}, "definitions": {"valence_offset_eV": "The film's valence edge less the substrate's.", "conduction_offset_eV": "The film's conduction edge less the substrate's.", "work_of_separation_J_per_m2": "The energy to part the interface into two relaxed slabs, with the film still strained.", "shortest_distance_across_A": "The shortest distance between an atom of the substrate and one of the film.", "interface_dipole_eV": "How far joining raises the film's levels against the substrate's, from where a common vacuum level puts them.", "standard_errors": "Rough allowances for tied endings, a field in a slab, charge in r²SCAN's bands or a semimetal's gap on the k-mesh. They aren't statistical, and leave out the method's own error."}, "search": ["the learned potential PET-MAD, with D3's dispersion, relaxed 32 placings, and has a work of separation of 1.82 J/m² for this one, against its own bare slabs", "CaPtF₆ ends, before relaxing and in one cell of its face, in F, F₂ at 1.1 Å, CaPt at 1.7 Å, F₂ at 2.4 Å", "SiO₂ ends, before relaxing and in one cell of its face, in O, SiO at 1.5 Å, SiO₂ at 2.0 Å, SiO₂ at 2.5 Å", "SiO₂ is chiral, and the search may have laid it in either hand"], "other_endings": [], "bonding": "shortest distance across 1.61 Å (Si–F, the film's atom first); contacts within 1.17 times their covalent radii and 0.7 Å of both atoms' shortest: Si–F 2.3 per nm² at 1.61–1.65 Å, O–Pt 1.1 per nm² at 2.01 Å, O–Ca 1.1 per nm² at 2.10 Å", "structure": {"cell_A": [[5.068, 0.0, 0.0], [0.0, 17.332, 0.0], [0.0, 0.0, 51.84]], "symbols": "F F F Ca Pt F F F F F F Ca Pt F F F F F F Ca Pt F F F F F F Ca Pt F F F F F F Ca Pt F F F F F F Ca Pt F F F F F F Ca Pt F F F F F F Ca Pt F F F F F F Ca Pt F F F F F F Ca Pt F F F F F F Ca Pt F F F F F F Ca Pt F F F F F F Ca Pt F F F F F F Ca Pt F F F F F F Ca Pt F F F O Si O O Si O O Si O O Si O O Si O O Si O O Si O O Si O O Si O O Si O O Si O O Si O O Si O O Si O O Si O O Si O O Si O O Si O O Si O O Si O O Si O O Si O O Si O O Si O O Si O O Si O O Si O O Si O O Si O O Si O O Si O O Si O O Si O O Si O O Si O O Si O O Si O O Si O O Si O O Si O", "substrate_atoms": 120, "positions_from_the_learned_potential_A": [[3.46, 0.22, 6.52], [1.07, 0.81, 7.59], [1.88, 3.91, 7.54], [0.14, 2.68, 8.32], [2.62, 5.6, 8.19], [3.35, 1.51, 8.83], [4.18, 4.61, 8.77], [1.78, 5.18, 9.93], [0.89, 2.33, 10.35], [3.52, 2.97, 11.38], [4.36, 0.3, 11.42], [2.53, 4.89, 12.05], [0.0, 2.0, 12.05], [0.71, 3.7, 12.67], [1.56, 1.04, 12.71], [4.21, 1.67, 13.77], [3.39, 4.55, 14.12], [0.97, 5.18, 15.17], [1.83, 2.52, 15.21], [0.0, 1.33, 15.83], [2.53, 4.22, 15.83], [3.24, 0.15, 16.45], [4.1, 3.27, 16.49], [1.68, 3.89, 17.55], [0.86, 1.0, 17.9], [3.5, 1.62, 18.96], [4.36, 4.74, 19.0], [2.52, 3.57, 19.59], [0.01, 0.66, 19.6], [0.75, 2.34, 20.23], [1.5, 5.46, 20.36], [4.29, 0.19, 21.34], [3.47, 2.78, 21.55], [1.34, 3.65, 22.73], [2.0, 0.94, 23.12], [0.13, 16.93, 23.3], [2.89, 2.67, 23.34], [3.71, 4.39, 23.63], [4.46, 1.66, 23.96], [2.34, 2.58, 25.33], [3.46, 6.0, 6.52], [1.07, 6.59, 7.59], [1.88, 9.69, 7.54], [0.14, 8.46, 8.32], [2.62, 11.38, 8.19], [3.35, 7.29, 8.83], [4.18, 10.38, 8.77], [1.78, 10.96, 9.93], [0.89, 8.1, 10.35], [3.52, 8.74, 11.38], [4.36, 6.08, 11.42], [2.53, 10.67, 12.05], [0.0, 7.78, 12.05], [0.71, 9.48, 12.67], [1.56, 6.82, 12.71], [4.21, 7.44, 13.77], [3.39, 10.33, 14.12], [0.97, 10.95, 15.17], [1.83, 8.29, 15.21], [0.0, 7.11, 15.83], [2.53, 10.0, 15.83], [3.24, 5.93, 16.45], [4.1, 9.04, 16.49], [1.68, 9.67, 17.55], [0.86, 6.78, 17.9], [3.5, 7.4, 18.96], [4.36, 10.52, 19.0], [2.52, 9.33, 19.61], [5.05, 6.44, 19.61], [0.71, 8.13, 20.22], [1.59, 11.3, 20.26], [4.14, 6.06, 21.27], [3.62, 9.22, 21.51], [1.5, 10.18, 22.97], [2.01, 7.4, 22.66], [0.47, 5.81, 23.08], [2.97, 8.93, 23.34], [4.01, 10.43, 24.0], [4.44, 7.74, 23.67], [2.39, 8.65, 25.12], [3.46, 11.77, 6.52], [1.07, 12.36, 7.59], [1.88, 15.47, 7.54], [0.14, 14.24, 8.32], [2.62, 17.16, 8.19], [3.35, 13.06, 8.83], [4.18, 16.16, 8.77], [1.78, 16.74, 9.93], [0.89, 13.88, 10.35], [3.52, 14.52, 11.38], [4.36, 11.86, 11.42], [2.53, 16.44, 12.05], [0.0, 13.55, 12.05], [0.71, 15.26, 12.67], [1.56, 12.6, 12.71], [4.21, 13.22, 13.77], [3.39, 16.11, 14.12], [0.97, 16.73, 15.17], [1.83, 14.07, 15.21], [0.0, 12.89, 15.83], [2.53, 15.78, 15.83], [3.24, 11.7, 16.45], [4.1, 14.82, 16.49], [1.68, 15.44, 17.55], [0.86, 12.55, 17.9], [3.5, 13.18, 18.96], [4.36, 16.29, 19.0], [2.54, 15.11, 19.6], [0.01, 12.22, 19.61], [0.73, 13.93, 20.23], [1.59, 17.05, 20.21], [4.33, 11.98, 21.4], [4.31, 14.67, 22.6], [1.84, 15.7, 22.41], [2.12, 13.04, 22.78], [0.24, 12.06, 23.45], [2.73, 14.6, 23.75], [3.42, 16.2, 24.62], [3.72, 13.37, 24.88], [2.13, 11.38, 25.47], [2.81, 8.92, 45.32], [3.22, 8.17, 44.04], [3.15, 6.48, 44.02], [4.78, 8.39, 43.52], [0.31, 12.2, 43.16], [3.89, 12.67, 43.2], [1.39, 13.31, 43.36], [2.86, 13.98, 43.02], [2.27, 8.58, 42.72], [0.72, 10.75, 42.83], [0.77, 9.06, 42.57], [2.88, 5.71, 41.46], [0.32, 8.89, 41.04], [3.05, 13.93, 39.91], [2.76, 12.34, 39.88], [4.58, 14.24, 39.48], [0.05, 9.31, 39.52], [3.6, 9.86, 39.39], [1.07, 10.48, 39.07], [2.58, 11.03, 38.94], [2.05, 6.1, 38.97], [0.23, 7.99, 38.59], [0.52, 6.4, 38.53], [2.86, 11.48, 37.41], [0.33, 5.89, 37.02], [3.05, 10.96, 35.9], [2.76, 9.37, 35.84], [4.58, 11.27, 35.46], [0.05, 6.34, 35.49], [3.6, 6.89, 35.36], [1.07, 7.51, 35.04], [2.58, 8.06, 34.91], [2.05, 11.8, 34.95], [0.23, 13.69, 34.56], [0.52, 12.1, 34.51], [2.86, 8.5, 33.39], [0.33, 11.59, 32.99], [3.05, 7.99, 31.87], [2.76, 6.4, 31.81], [4.58, 8.29, 31.43], [0.05, 12.03, 31.47], [3.6, 12.58, 31.34], [1.07, 13.2, 31.01], [2.58, 13.75, 30.88], [2.05, 8.82, 30.92], [0.26, 10.73, 30.56], [0.5, 9.13, 30.47], [3.07, 14.22, 29.41], [0.07, 8.71, 28.98], [3.34, 13.93, 27.83], [3.02, 12.37, 27.62], [4.83, 14.33, 27.3], [0.3, 9.21, 27.45], [4.21, 10.21, 26.88], [1.67, 10.08, 27.59], [2.79, 10.96, 26.87], [2.35, 6.27, 27.04], [0.36, 7.92, 26.53], [0.8, 6.35, 26.51], [1.01, 14.63, 24.83], [2.81, 0.26, 45.32], [3.22, 16.84, 44.04], [3.15, 15.15, 44.02], [4.78, 17.05, 43.52], [0.31, 3.53, 43.16], [3.89, 4.0, 43.2], [1.39, 4.65, 43.36], [2.86, 5.31, 43.02], [2.27, 17.24, 42.72], [0.72, 2.08, 42.83], [0.77, 0.4, 42.57], [2.88, 14.37, 41.46], [0.32, 0.23, 41.04], [3.05, 5.27, 39.91], [2.76, 3.68, 39.88], [4.58, 5.57, 39.48], [0.05, 0.64, 39.52], [3.6, 1.2, 39.39], [1.07, 1.81, 39.07], [2.58, 2.37, 38.94], [2.05, 14.77, 38.97], [0.23, 16.66, 38.59], [0.52, 15.07, 38.53], [2.86, 2.81, 37.41], [0.33, 14.56, 37.02], [3.05, 2.3, 35.9], [2.76, 0.71, 35.84], [4.58, 2.6, 35.46], [0.05, 15.0, 35.49], [3.6, 15.56, 35.36], [1.07, 16.17, 35.04], [2.58, 16.73, 34.91], [2.05, 3.13, 34.95], [0.23, 5.02, 34.56], [0.52, 3.43, 34.51], [2.86, 17.17, 33.39], [0.33, 2.92, 32.99], [3.05, 16.66, 31.87], [2.76, 15.07, 31.81], [4.58, 16.96, 31.43], [0.05, 3.36, 31.47], [3.6, 3.92, 31.34], [1.07, 4.53, 31.01], [2.58, 5.09, 30.88], [2.05, 0.16, 30.92], [0.23, 2.05, 30.55], [0.51, 0.46, 30.48], [2.95, 5.52, 29.4], [0.22, 17.31, 28.95], [3.35, 5.33, 27.86], [3.1, 3.73, 27.52], [4.9, 5.64, 27.66], [0.21, 0.57, 27.45], [3.85, 1.22, 27.04], [1.32, 1.75, 27.42], [2.71, 2.33, 26.92], [2.32, 14.93, 27.08], [0.54, 16.72, 26.39], [0.88, 15.1, 26.4], [0.68, 5.59, 25.16]], "relaxed_positions_A": [[3.46, 0.22, 6.52], [1.07, 0.81, 7.59], [1.88, 3.91, 7.54], [0.14, 2.68, 8.32], [2.62, 5.6, 8.19], [3.35, 1.51, 8.83], [4.18, 4.61, 8.77], [1.78, 5.18, 9.93], [0.89, 2.33, 10.35], [3.52, 2.97, 11.38], [4.36, 0.3, 11.42], [2.53, 4.89, 12.05], [0.0, 2.0, 12.05], [0.71, 3.7, 12.67], [1.56, 1.04, 12.71], [4.21, 1.67, 13.77], [3.39, 4.55, 14.12], [0.97, 5.18, 15.17], [1.83, 2.52, 15.21], [0.0, 1.33, 15.83], [2.53, 4.22, 15.83], [3.24, 0.15, 16.45], [4.1, 3.27, 16.49], [1.68, 3.89, 17.55], [0.86, 1.0, 17.9], [3.5, 1.62, 18.96], [4.36, 4.74, 19.0], [2.53, 3.58, 19.61], [0.01, 0.66, 19.6], [0.74, 2.34, 20.21], [1.51, 5.47, 20.33], [4.3, 0.2, 21.33], [3.47, 2.78, 21.5], [1.32, 3.66, 22.68], [1.97, 0.95, 23.1], [0.11, 16.95, 23.34], [2.87, 2.69, 23.32], [3.69, 4.4, 23.59], [4.43, 1.68, 23.94], [2.3, 2.57, 25.32], [3.46, 6.0, 6.52], [1.07, 6.59, 7.59], [1.88, 9.69, 7.54], [0.14, 8.46, 8.32], [2.62, 11.38, 8.19], [3.35, 7.29, 8.83], [4.18, 10.38, 8.77], [1.78, 10.96, 9.93], [0.89, 8.1, 10.35], [3.52, 8.74, 11.38], [4.36, 6.08, 11.42], [2.53, 10.67, 12.05], [0.0, 7.78, 12.05], [0.71, 9.48, 12.67], [1.56, 6.82, 12.71], [4.21, 7.44, 13.77], [3.39, 10.33, 14.12], [0.97, 10.95, 15.17], [1.83, 8.29, 15.21], [0.0, 7.11, 15.83], [2.53, 10.0, 15.83], [3.24, 5.93, 16.45], [4.1, 9.04, 16.49], [1.68, 9.67, 17.55], [0.86, 6.78, 17.9], [3.5, 7.4, 18.96], [4.36, 10.52, 19.0], [2.52, 9.33, 19.63], [5.05, 6.44, 19.6], [0.71, 8.13, 20.2], [1.6, 11.31, 20.24], [4.16, 6.06, 21.27], [3.65, 9.19, 21.48], [1.5, 10.15, 22.89], [1.99, 7.39, 22.62], [0.45, 5.81, 23.13], [2.96, 8.91, 23.3], [3.98, 10.42, 23.97], [4.42, 7.72, 23.68], [2.34, 8.66, 25.08], [3.46, 11.77, 6.52], [1.07, 12.36, 7.59], [1.88, 15.47, 7.54], [0.14, 14.24, 8.32], [2.62, 17.16, 8.19], [3.35, 13.06, 8.83], [4.18, 16.16, 8.77], [1.78, 16.74, 9.93], [0.89, 13.88, 10.35], [3.52, 14.52, 11.38], [4.36, 11.86, 11.42], [2.53, 16.44, 12.05], [0.0, 13.55, 12.05], [0.71, 15.26, 12.67], [1.56, 12.6, 12.71], [4.21, 13.22, 13.77], [3.39, 16.11, 14.12], [0.97, 16.73, 15.17], [1.83, 14.07, 15.21], [0.0, 12.89, 15.83], [2.53, 15.78, 15.83], [3.24, 11.7, 16.45], [4.1, 14.82, 16.49], [1.68, 15.44, 17.55], [0.86, 12.55, 17.9], [3.5, 13.18, 18.96], [4.36, 16.29, 19.0], [2.56, 15.1, 19.65], [0.01, 12.22, 19.62], [0.72, 13.94, 20.2], [1.6, 17.06, 20.18], [4.35, 11.98, 21.4], [4.25, 14.74, 22.52], [1.79, 15.74, 22.39], [2.06, 13.08, 22.71], [0.3, 11.98, 23.5], [2.69, 14.61, 23.71], [3.39, 16.2, 24.6], [3.7, 13.37, 24.8], [2.11, 11.37, 25.43], [2.78, 8.91, 45.29], [3.2, 8.16, 44.01], [3.13, 6.46, 43.99], [4.75, 8.37, 43.5], [0.29, 12.18, 43.13], [3.86, 12.66, 43.18], [1.36, 13.3, 43.33], [2.84, 13.96, 42.99], [2.25, 8.56, 42.69], [0.69, 10.73, 42.8], [0.74, 9.05, 42.54], [2.85, 5.69, 41.44], [0.3, 8.88, 41.01], [3.03, 13.92, 39.88], [2.73, 12.33, 39.85], [4.56, 14.22, 39.46], [0.02, 9.29, 39.49], [3.58, 9.85, 39.36], [1.04, 10.46, 39.04], [2.56, 11.02, 38.91], [2.02, 6.09, 38.94], [0.2, 7.98, 38.56], [0.5, 6.39, 38.5], [2.84, 11.46, 37.38], [0.3, 5.88, 36.99], [3.03, 10.95, 35.87], [2.73, 9.36, 35.81], [4.56, 11.25, 35.43], [0.02, 6.32, 35.46], [3.58, 6.87, 35.34], [1.04, 7.49, 35.01], [2.56, 8.04, 34.88], [2.02, 11.78, 34.92], [0.2, 13.67, 34.54], [0.5, 12.08, 34.48], [2.84, 8.49, 33.36], [0.3, 11.57, 32.96], [3.03, 7.98, 31.84], [2.73, 6.39, 31.78], [4.56, 8.28, 31.4], [0.02, 12.01, 31.44], [3.58, 12.57, 31.31], [1.04, 13.18, 30.99], [2.56, 13.74, 30.86], [2.02, 8.81, 30.89], [0.23, 10.71, 30.53], [0.48, 9.11, 30.44], [3.04, 14.2, 29.37], [0.06, 8.69, 28.95], [3.32, 13.92, 27.8], [3.01, 12.37, 27.56], [4.81, 14.33, 27.27], [0.27, 9.19, 27.41], [4.18, 10.18, 26.84], [1.63, 10.08, 27.55], [2.77, 10.94, 26.83], [2.37, 6.3, 27.04], [0.35, 7.89, 26.5], [0.81, 6.32, 26.52], [0.99, 14.63, 24.79], [2.78, 0.24, 45.29], [3.2, 16.83, 44.01], [3.13, 15.13, 43.99], [4.75, 17.04, 43.5], [0.29, 3.52, 43.13], [3.86, 3.99, 43.18], [1.36, 4.63, 43.33], [2.84, 5.3, 42.99], [2.25, 17.23, 42.69], [0.69, 2.06, 42.8], [0.74, 0.38, 42.54], [2.85, 14.36, 41.44], [0.3, 0.21, 41.01], [3.03, 5.25, 39.88], [2.73, 3.66, 39.85], [4.56, 5.56, 39.46], [0.02, 0.63, 39.49], [3.58, 1.18, 39.36], [1.04, 1.8, 39.04], [2.56, 2.35, 38.91], [2.02, 14.75, 38.94], [0.2, 16.65, 38.56], [0.5, 15.05, 38.5], [2.84, 2.8, 37.38], [0.3, 14.54, 36.99], [3.03, 2.28, 35.87], [2.73, 0.69, 35.81], [4.56, 2.58, 35.43], [0.02, 14.99, 35.46], [3.58, 15.54, 35.34], [1.04, 16.16, 35.01], [2.56, 16.71, 34.88], [2.02, 3.11, 34.92], [0.2, 5.01, 34.54], [0.5, 3.41, 34.48], [2.84, 17.15, 33.36], [0.3, 2.9, 32.96], [3.03, 16.64, 31.84], [2.73, 15.05, 31.78], [4.56, 16.94, 31.4], [0.02, 3.35, 31.44], [3.58, 3.9, 31.31], [1.04, 4.52, 30.99], [2.56, 5.07, 30.86], [2.02, 0.14, 30.89], [0.2, 2.03, 30.52], [0.49, 0.44, 30.45], [2.92, 5.51, 29.38], [0.19, 17.29, 28.92], [3.36, 5.35, 27.84], [3.1, 3.75, 27.48], [4.92, 5.65, 27.69], [0.23, 0.57, 27.42], [3.91, 1.26, 26.98], [1.37, 1.71, 27.44], [2.73, 2.35, 26.9], [2.3, 14.91, 27.04], [0.54, 16.72, 26.35], [0.86, 15.1, 26.37], [0.69, 5.51, 25.19]], "largest_force_eV_per_A": 0.073}, "notes_on_the_results": {"warnings": ["The slab of SiO₂ carries a field, by which its levels are put 1.11 eV higher at the interface than in its middle. The values are less sure for that.", "Alone, the slab of SiO₂ has states deep in its gap, as a face that isn't fully reconstructed does. Its bare levels, the dipole and the work may therefore be far from a real surface's, and so may the line-up where the crystals hardly bond.", "The joined cell has rearranged, moving an atom of F in CaPtF₆ by 2.8 Å, and another search could end elsewhere.", "The crystals have begun to react or mix, and the values include that. These atoms have lost at least half of their shortest bonds to their own crystal, and are bonded to the other: 1 F of CaPtF₆ (from Pt to Si).", "Alone, the slab of CaPtF₆ has rearranged, moving an atom of F by 1.4 Å. Its bare levels are that slab's, and the work is measured against it.", "Alone, the slab of SiO₂ has rearranged, moving an atom of O by 2.6 Å. Its bare levels are that slab's, and the work is measured against it.", "The joined cell is the search's own, and wasn't started again from the lower bare film, so it may not be the lowest. A lower one would have a higher work, and could have another line-up and dipole.", "The comparison with measurements had each search's own bare slabs and joined cell, so it doesn't test a work that is found this way."]}, "run_times": ["structure search with the learned potential PET-MAD and D3 (240 atoms): 553 s on 16 vCPUs (AMD EPYC).", "r²SCAN+rVV10 potentials and edges of a bulk crystal in our DFT code, 2 runs (8 to 12 atoms): 4 to 10 s each on 16 vCPUs (AMD EPYC, Intel Xeon).", "HSE06 band edges of a bulk crystal in our DFT code, 2 runs (8 to 12 atoms): 7 to 8 s each on 16 vCPUs (AMD EPYC).", "r²SCAN+rVV10 relaxation of a slab in our DFT code, 3 runs (120 to 240 atoms): 175 to 2,109 s each on 16 vCPUs (Intel Xeon).", "r²SCAN+rVV10 single point of a slab in our DFT code, 3 runs (120 to 240 atoms): 99 to 577 s each on 16 vCPUs (Intel Xeon).", "r²SCAN+rVV10 relaxation of the film that starts from the table's slab in our DFT code (120 atoms): 620 s on 16 vCPUs (Intel Xeon).", "r²SCAN+rVV10 single point of the film that starts from the table's slab in our DFT code (120 atoms): 82 s on 16 vCPUs (Intel Xeon).", "HSE06 band edges of CaPtF₆, at listed points and over the zone, in our DFT code (8 atoms): 15 s on 16 vCPUs (AMD EPYC).", "HSE06 band edges of SiO₂, at listed points and over the zone, in our DFT code (12 atoms): 13 s on 16 vCPUs (AMD EPYC)."]}